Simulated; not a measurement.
{"material": "amorphous Si₆₉Y₃₁ oxynitride with 29% N", "family": "silicate, aluminate and oxynitride glasses", "design": {"Al": 0, "Mg": 0, "Sr": 0, "La": 0, "Y": 31, "Sc": 0, "Ta": 0, "Ti": 0, "nitrogen": 29}, "nominal_atomic_percent": {"Si": 26.42, "Y": 11.87, "O": 43.81, "N": 17.89}, "method": "One small cell of this glass, which a learned potential quenched from the melt. r²SCAN in the DFT code relaxed the atoms without spin, in a cell whose volume the potential had set, and HSE06 was run on the result. A gap lies between a cell's highest filled and lowest empty levels at Γ, so tail and defect states count. The formation energy is from the elements' crystals and O₂ and N₂ molecules, with no correction. The quench is many orders of magnitude faster than any real melt's, and the glass has no hydrogen or pores, so a deposited film may be denser or lighter. This composition may crystallise, unmix or lose nitrogen when it is really melted.", "check_against_measurements": "None of these values has been checked against measurements.", "atoms_in_the_cell": {"N": 15, "O": 35, "Si": 22, "Y": 9}, "shows_crystalline_order": false, "formation_energy_ev_per_atom": -2.565, "r2scan_gap_ev": 3.811, "hse06_gap_ev": 4.72, "relaxation": {"converged": true, "steps": 8, "energy_change_ev": -0.131, "largest_force_left_ev_per_angstrom": 0.05}, "structure_from_the_learned_potential": {"cubic_cell_side_angstrom": 10.187, "positions_angstrom": {"N": [[0.754, 5.818, 7.554], [7.01, 8.483, 5.509], [8.626, 2.997, 9.455], [0.229, 5.244, 4.512], [4.882, 6.453, 3.574], [8.814, 6.473, 6.552], [2.954, 5.182, 5.13], [8.632, 6.086, 9.475], [4.425, 8.269, 0.112], [9.83, 8.131, 8.964], [5.436, 9.504, 7.596], [1.481, 3.787, 9.346], [6.179, 3.893, 3.262], [3.361, 4.247, 7.722], [6.623, 9.833, 9.73]], "O": [[2.576, 6.402, 9.505], [3.924, 2.513, 5.621], [0.724, 1.324, 1.832], [6.519, 5.467, 0.916], [2.078, 1.774, 7.68], [2.292, 0.503, 3.876], [8.447, 3.815, 2.026], [4.692, 9.918, 5.003], [7.831, 8.109, 1.029], [2.166, 9.034, 8.923], [0.57, 9.958, 6.982], [2.392, 8.014, 1.416], [10.051, 1.49, 4.351], [6.46, 4.504, 8.732], [4.389, 7.515, 6.064], [5.442, 4.669, 5.695], [9.996, 6.472, 1.329], [9.262, 8.089, 4.384], [2.041, 5.523, 2.606], [6.221, 7.102, 8.823], [8.155, 0.537, 7.457], [3.783, 2.072, 9.662], [10.186, 8.915, 1.297], [7.415, 1.614, 4.749], [6.125, 9.734, 2.333], [8.397, 0.572, 1.343], [9.452, 3.701, 6.381], [7.474, 5.895, 4.419], [1.718, 3.111, 3.549], [3.967, 3.995, 1.193], [6.211, 1.973, 8.294], [6.203, 2.865, 0.642], [0.188, 0.491, 9.574], [4.33, 1.453, 2.066], [2.656, 7.878, 4.166]], "Si": [[5.46, 8.789, 6.008], [2.764, 2.874, 8.658], [6.86, 4.054, 1.75], [1.749, 4.7, 3.977], [6.705, 0.416, 8.203], [9.952, 0.307, 0.991], [5.94, 5.291, 4.224], [5.576, 8.585, 9.128], [2.815, 8.0, 10.005], [3.927, 4.107, 6.088], [7.187, 9.632, 1.142], [9.493, 6.692, 8.095], [1.181, 1.58, 3.402], [10.024, 5.247, 6.161], [7.014, 3.042, 9.21], [2.059, 5.18, 8.466], [9.258, 7.596, 0.39], [6.954, 5.843, 9.497], [8.08, 7.244, 5.199], [3.686, 6.759, 4.763], [0.623, 9.428, 8.521], [4.462, 2.528, 0.884]], "Y": [[3.947, 6.013, 1.547], [8.625, 3.354, 4.258], [9.938, 2.172, 7.956], [3.967, 9.364, 2.593], [2.784, 0.475, 6.077], [0.757, 7.416, 3.043], [5.431, 1.787, 4.084], [8.691, 10.126, 5.385], [9.923, 4.392, 0.484]]}}, "structure_relaxed_by_dft": {"cubic_cell_side_angstrom": 10.187, "positions_angstrom": {"N": [[0.762, 5.815, 7.562], [6.993, 8.463, 5.528], [8.623, 2.988, 9.419], [0.248, 5.261, 4.507], [4.857, 6.497, 3.578], [8.821, 6.466, 6.537], [2.96, 5.199, 5.13], [8.628, 6.069, 9.467], [4.441, 8.321, 0.153], [9.799, 8.132, 8.945], [5.45, 9.498, 7.621], [1.499, 3.8, 9.37], [6.137, 3.907, 3.251], [3.358, 4.269, 7.725], [6.687, 9.827, 9.732]], "O": [[2.603, 6.411, 9.522], [3.916, 2.549, 5.638], [0.768, 1.288, 1.847], [6.488, 5.457, 0.902], [2.084, 1.805, 7.663], [2.269, 0.541, 3.947], [8.417, 3.818, 2.021], [4.709, 9.941, 5.031], [7.864, 8.086, 1.041], [2.157, 9.018, 8.96], [0.61, 9.953, 7.004], [2.43, 7.98, 1.449], [10.003, 1.536, 4.315], [6.437, 4.507, 8.717], [4.348, 7.541, 6.084], [5.448, 4.697, 5.688], [10.05, 6.449, 1.27], [9.238, 8.079, 4.37], [2.062, 5.533, 2.617], [6.212, 7.111, 8.849], [8.147, 0.531, 7.409], [3.799, 2.068, 9.634], [0.033, 8.897, 1.273], [7.361, 1.646, 4.75], [6.172, 9.691, 2.344], [8.439, 0.54, 1.389], [9.471, 3.71, 6.371], [7.463, 5.884, 4.399], [1.749, 3.118, 3.549], [3.931, 3.937, 1.243], [6.214, 1.964, 8.291], [6.198, 2.858, 0.627], [0.182, 0.485, 9.574], [4.336, 1.398, 2.03], [2.633, 7.905, 4.166]], "Si": [[5.449, 8.787, 6.028], [2.765, 2.893, 8.656], [6.837, 4.054, 1.738], [1.759, 4.707, 3.98], [6.724, 0.411, 8.203], [9.989, 0.286, 1.0], [5.916, 5.316, 4.208], [5.601, 8.606, 9.158], [2.835, 8.003, 10.038], [3.93, 4.144, 6.1], [7.236, 9.608, 1.149], [9.491, 6.688, 8.083], [1.17, 1.606, 3.425], [10.041, 5.257, 6.156], [7.004, 3.054, 9.185], [2.064, 5.196, 8.488], [9.275, 7.571, 0.37], [6.952, 5.839, 9.489], [8.068, 7.232, 5.196], [3.656, 6.795, 4.768], [0.625, 9.416, 8.538], [4.449, 2.503, 0.868]], "Y": [[3.937, 5.97, 1.542], [8.564, 3.398, 4.272], [9.916, 2.148, 7.908], [4.033, 9.297, 2.551], [2.789, 0.467, 6.104], [0.744, 7.38, 3.038], [5.376, 1.818, 4.085], [8.615, 10.12, 5.317], [9.899, 4.373, 0.457]]}}, "run_times": ["a learned potential's quench at 7 K/ps in LAMMPS, 4 melts to a run, 4 runs (397 to 402 atoms): 4,576 to 4,614 s each on 4 vCPUs (AMD EPYC).", "a learned potential's quench of 6 small cells in LAMMPS (81 atoms): 184 s on 4 vCPUs (AMD EPYC).", "r²SCAN relaxation, 6 runs (81 atoms): 26 to 45 s each on 16 vCPUs (AMD EPYC, Intel Xeon).", "r²SCAN single point, 6 runs (81 atoms): 5 to 21 s each on 16 vCPUs (AMD EPYC, Intel Xeon).", "HSE06 single point, 6 runs (81 atoms): 13 to 42 s each on 16 vCPUs (AMD EPYC, Intel Xeon)."]}